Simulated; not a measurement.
{"material": "P-4m2 Si₃Ge(112) [diamond structure (110)] on R3c BiFeO₃(11-20)", "family": "junctions of semiconductors and insulators", "design": {"substrate": "BiFeO3", "film": "Si3Ge", "fit": 1}, "method": "One abrupt interface between two stoichiometric slabs in vacuum, at 0 K, with the film strained to the substrate. Indices are on the axes of each space group's standard setting. Each crystal was relaxed beforehand in r²SCAN+rVV10 in VASP. The learned potential PET-MAD ranked its faces and endings, and with D3 chose the arrangement, and but for magnetic metals and some other magnets set the film's thinning and inner displacements and each slab's far face, which DFT holds as they are. r²SCAN+rVV10 in our DFT code (PAW, 480 eV, dipole correction) relaxed up to 6 Å on each side of the interface, and the same atoms of each slab alone, for up to three pairs of endings. The values are those of the pair with the highest work of separation less the cost of its two cuts, which is the potential's less what the bare slabs gain in DFT. Band edges are those of the unstrained bulk crystals in HSE06, plus any spin–orbit shift from r²SCAN in VASP, lined up by the atoms' potentials in each slab's middle, and followed to the interface along any field there.", "check_against_measurements": {"summary": "The valence offsets were compared with published measurements on 103 pairs, whatever face was measured, and the conduction offsets on 40, many of them derived from measured gaps. They were 0.91 and 0.93 eV off (root mean square). Half of the valence offsets were within 0.38 eV, but 19 missed by over 1 eV, and the worst by 3.9 eV. Sorted afterwards, those with a face that is said to be made neutral by a partly filled plane, or with a warning of a field, did no better than predicting no change, and those with a gap of over 6 eV were about 1.2 eV off. The work and the dipole are unchecked. About a fifth of the library was added after this comparison: most of its magnets, ordered alloys and semimetals, every crystal of over 24 atoms, and those with Pr, Nd or a noble gas.", "properties": {"valence offset": {"bar": "missed, with a mean error in a change of 0.92 eV, against a bar of 0.35 and 1.76 for predicting no change", "least_change_taken_as_resolved": "0.95 eV"}, "conduction offset": {"bar": "missed, with a mean error in a change of 0.70 eV, against a bar of 0.35 and 1.42 for predicting no change", "least_change_taken_as_resolved": "0.95 eV"}}}, "known_limit": "Our DFT code often warns that a k-mesh, which is shifted off Γ, lacks the crystal's symmetry. For 107 bulk crystals with that warning, the HSE06 gaps were within 0.1 eV of VASP's. Its effect on the slabs is untested.", "warnings": ["HSE06 can miss a magnet's gap by over 1 eV. It makes those of iron(III)'s and chromium(III)'s oxides too wide, and those of manganese(II)'s compounds too narrow.", "Si₃Ge is a small ordered cell, which stands for a crystal whose mixed atoms are usually disordered. Its gap and band edges may differ from a random one's by a few tenths of an eV.", "Nothing tests how far the two crystals would react in time, or whether this interface could be grown. Other faces, endings or oxygen contents can give very different values."], "caution": "Some of these results are doubtful; see the notes after them.", "substrate": {"formula": "BiFeO3", "space_group": "R3c", "lattice_lengths_A": [5.558, 5.558, 13.717], "face": "(11-20)", "cells_in_the_ending": 1, "outer_planes_before_relaxing": "O, O at 0.4 Å, O at 1.3 Å, Bi₂Fe₂ at 1.7 Å (the cut goes through a plane of O₂, and leaves it partly filled, with O)", "on_the_relaxed_bare_face": "each element's outermost atom lies at a depth of 0.0 Å for O, 0.9 Å for Bi and 1.2 Å for Fe", "space_group_note": "The group is that without the spins. The cell was relaxed in a magnetic order of lower symmetry.", "hse06_gap_eV": 3.38, "r2scan_rvv10_gap_without_spin_orbit_coupling_eV": 1.89, "spin_orbit_coupling_included": false, "bare_ionisation_energy_eV": 7.25, "bare_electron_affinity_eV": 3.87}, "film": {"formula": "Si3Ge", "space_group": "P-4m2", "lattice_lengths_A": [3.868, 3.868, 5.496], "face": "(112)", "cells_in_the_ending": 1, "outer_planes_before_relaxing": "Si₃Ge, Si₃Ge at 2.0 Å", "on_the_relaxed_bare_face": "each element's outermost atom lies at a depth of 0.0 Å for Ge and 0.3 Å for Si", "note": "The lattice lengths are the unstrained crystal's, and the bare levels the strained film's.", "hse06_gap_eV": 0.82, "r2scan_rvv10_gap_without_spin_orbit_coupling_eV": 0.47, "spin_orbit_coupling_included": true, "bare_ionisation_energy_eV": 5.32, "bare_electron_affinity_eV": 4.5}, "fit": "1 cell of Si₃Ge(112) on 1 of BiFeO₃(11-20), with [1-10] along [1-10-1], in 44.0 Å² and 122 atoms; the film is strained by +2.3% and +1.4% in the plane and −0.9% along its normal", "values": {"valence_offset_eV": 2.35, "conduction_offset_eV": -0.21, "work_of_separation_J_per_m2": 2.43, "shortest_distance_across_A": 1.66, "interface_dipole_eV": 0.42, "alignment": "straddling (type I), with the lower conduction edge in Si₃Ge and the higher valence edge in Si₃Ge"}, "standard_errors": {"work_of_separation_J_per_m2": 0.02, "valence_offset_eV": 0.13, "conduction_offset_eV": 0.13, "interface_dipole_eV": 0.1, "shortest_distance_across_A": 0.01}, "definitions": {"valence_offset_eV": "The film's valence edge less the substrate's.", "conduction_offset_eV": "The film's conduction edge less the substrate's.", "work_of_separation_J_per_m2": "The energy to part the interface into two relaxed slabs, with the film still strained.", "shortest_distance_across_A": "The shortest distance between an atom of the substrate and one of the film.", "interface_dipole_eV": "How far joining raises the film's levels against the substrate's, from where a common vacuum level puts them.", "standard_errors": "Rough allowances for tied endings, a field in a slab, charge in r²SCAN's bands or a semimetal's gap on the k-mesh. They aren't statistical, and leave out the method's own error."}, "search": ["the learned potential PET-MAD, with D3's dispersion, relaxed 48 placings of 3 pairs of endings, and has a work of separation of 2.37 J/m² for this one", "BiFeO₃ ends, before relaxing and in one cell of its face, in O, O at 0.4 Å, O at 1.3 Å, Bi₂Fe₂ at 1.7 Å (the cut goes through a plane of O₂, and leaves it partly filled, with O)", "Si₃Ge ends, before relaxing and in one cell of its face, in Si₃Ge, Si₃Ge at 2.0 Å", "Si₃Ge's indices are on its ordered cell's axes, and its (112) is the (110) face of its parent diamond structure", "the far face of Si₃Ge, away from the interface, is capped with hydrogen, which the count of atoms includes", "the potential has no spin, and was given Ga in place of Fe"], "other_endings": ["in the same DFT with BiFeO₃ ending in O₂, O at 0.9 Å, Bi₂Fe₂ at 1.3 Å, O at 1.7 Å (the cut goes through a plane of O₃, and leaves it partly filled, with O₂), which ranks 0.01 J/m² behind: valence offset +2.09 eV, conduction offset −0.47 eV, dipole +0.22 eV and work of separation 2.39 J/m², with a bare ionisation energy of 7.19 eV for BiFeO₃ and Si–O nearest across (its joined cell's furthest atom, of Bi, moved 1.16 Å; less sure, for states deep in a bare slab's gap and the start of a reaction or of mixing)", "in the same DFT with BiFeO₃ ending in O, O at 0.4 Å, O at 1.1 Å, Bi₂Fe₂ at 1.5 Å (the cut goes through a plane of O₃, and leaves it partly filled, with O), which ranks 0.21 J/m² behind: valence offset +2.11 eV, conduction offset −0.44 eV, dipole +0.12 eV and work of separation 2.25 J/m², with a bare ionisation energy of 7.32 eV for BiFeO₃ and Si–O nearest across (its joined cell's furthest atom, of Bi, moved 0.79 Å; less sure, for states deep in a bare slab's gap and the start of a reaction or of mixing)", "another pair of endings ties with the first, in this ranking or in the potential's alone, so its values could have come first"], "bonding": "shortest distance across 1.66 Å (Si–O, the film's atom first); contacts within 1.17 times their covalent radii and 0.7 Å of both atoms' shortest: Si–O 4.5 per nm² at 1.66–1.67 Å, Si–Bi 2.3 per nm² at 2.81 Å, Ge–Bi 2.3 per nm² at 2.87 Å", "magnetism": ["bulk BiFeO₃ is antiferromagnetic, with 4.0 µB on Fe, which came lowest from 6 collinear starts in VASP's r²SCAN before it was relaxed, by 89 meV for each magnetic atom; longer and non-collinear orders weren't tried, and the real crystal's may differ", "in our DFT code's spheres, which differ from VASP's, its magnetic atoms nearest the interface have 3.6 µB on Fe, against 3.5 to 3.6 µB on Fe at the bare face; inside the slab they have 3.6 to 3.7 µB on Fe", "BiFeO₃'s cells are counted as magnetic ones, and its slab's moments needn't cancel", "BiFeO₃'s edges leave out spin–orbit coupling", "with spins started as in the bulk, the joined cell has 0.0 µB, and its parts 0.0"], "moments_of_the_structures_atoms_bohr_magnetons": [0.14, -0.21, -0.03, 0.0, -0.0, 3.59, -3.48, 0.12, 0.01, 0.09, -0.07, -0.08, -0.06, 0.0, 0.0, 3.72, -3.72, 0.06, 0.08, 0.07, -0.09, -0.07, -0.06, 0.0, 0.0, 3.72, -3.74, 0.07, 0.06, 0.07, -0.06, -0.06, -0.06, -0.0, 0.0, 3.74, -3.74, 0.06, 0.06, 0.07, -0.06, -0.07, -0.05, -0.0, 0.0, 3.71, -3.65, 0.06, 0.05, 0.08, -0.08, -0.08, -0.03, -0.0, 0.0, 3.68, -3.72, 0.04, 0.11, -0.01, -0.13, -0.01, 0.0, 0.0, 0.0, 3.63, -3.57, 0.02, 0.12, -0.11, -0.0, -0.0, -0.0, -0.0, 0.0, -0.0, -0.0, -0.0, -0.0, -0.0, -0.0, -0.0, -0.0, -0.0, -0.0, 0.0, 0.0, -0.0, 0.0, 0.0, 0.0, -0.0, -0.0, -0.0, 0.0, 0.0, -0.0, 0.0, -0.0, 0.0, 0.0, 0.0, 0.0, -0.0, 0.0, 0.0, 0.0, 0.0, 0.0, -0.0, -0.0, 0.0, -0.0, 0.0, -0.0, 0.0, 0.0, 0.0, -0.0, -0.0, 0.0, -0.0], "structure": {"cell_A": [[5.586, 0.0, 0.0], [0.056, 7.88, 0.0], [0.0, 0.0, 56.0]], "symbols": "O O O Bi Bi Fe Fe O O O O O O Bi Bi Fe Fe O O O O O O Bi Bi Fe Fe O O O O O O Bi Bi Fe Fe O O O O O O Bi Bi Fe Fe O O O O O O Bi Bi Fe Fe O O O O O O Bi Bi Fe Fe O O O Si Ge Si Si Si Ge Si Si Si Ge Si Si Si Ge Si Si Si Ge Si Si Si Ge Si Si Si Ge Si Si Si Ge Si Si Si Ge Si Si Si Ge Si Si Si Ge Si Si Si Ge Si Si H H H H", "substrate_atoms": 70, "positions_from_the_learned_potential_A": [[4.06, 2.03, 6.75], [4.91, 6.39, 6.58], [0.68, 3.94, 7.23], [2.9, 3.82, 7.7], [3.66, 0.0, 7.47], [0.04, 2.31, 7.89], [0.36, 5.73, 7.9], [0.05, 0.49, 8.24], [2.01, 5.81, 8.83], [4.42, 2.89, 9.23], [1.8, 2.57, 9.11], [4.82, 5.99, 9.44], [3.38, 0.29, 10.12], [5.58, 0.07, 10.56], [5.56, 4.09, 10.7], [3.05, 6.15, 10.46], [3.07, 2.18, 10.52], [3.35, 4.31, 11.02], [4.87, 2.12, 11.71], [1.76, 6.57, 11.82], [4.55, 6.59, 12.05], [2.11, 2.11, 12.2], [0.61, 4.24, 12.94], [2.86, 3.97, 13.32], [2.83, 0.03, 13.32], [0.33, 2.19, 13.32], [0.36, 6.13, 13.32], [0.58, 0.3, 13.7], [2.14, 6.05, 14.44], [4.52, 2.65, 14.59], [1.73, 2.65, 14.83], [4.93, 6.05, 14.98], [3.37, 0.3, 15.72], [0.04, 0.03, 16.1], [0.07, 3.97, 16.1], [3.15, 6.13, 16.1], [3.13, 2.19, 16.1], [3.4, 4.24, 16.48], [4.9, 2.11, 17.22], [1.76, 6.59, 17.37], [4.55, 6.59, 17.61], [2.11, 2.11, 17.75], [0.61, 4.24, 18.5], [2.86, 3.97, 18.88], [2.83, 0.03, 18.88], [0.33, 2.19, 18.88], [0.36, 6.13, 18.88], [0.58, 0.3, 19.26], [2.14, 6.05, 20.0], [4.53, 2.58, 20.12], [1.73, 2.56, 20.44], [4.82, 6.1, 20.36], [3.38, 0.28, 21.48], [0.02, 0.1, 21.56], [0.05, 4.06, 21.49], [3.23, 6.11, 21.66], [3.15, 2.24, 21.69], [3.41, 4.2, 21.88], [4.98, 2.16, 22.62], [2.3, 6.16, 23.53], [4.86, 6.29, 22.82], [2.35, 2.19, 23.56], [0.79, 4.16, 24.03], [3.01, 4.18, 24.51], [2.99, 0.2, 24.63], [0.46, 2.18, 24.14], [0.47, 6.14, 24.18], [0.8, 0.25, 24.16], [4.97, 2.2, 25.67], [4.99, 6.16, 25.72], [3.1, 0.3, 48.16], [4.44, 6.17, 48.15], [4.42, 2.26, 48.13], [3.07, 4.2, 48.13], [0.28, 2.27, 46.28], [1.63, 0.26, 46.28], [1.66, 4.21, 46.25], [0.3, 6.16, 46.24], [3.08, 4.24, 44.36], [4.43, 2.23, 44.35], [4.47, 6.18, 44.34], [3.05, 0.24, 44.34], [0.29, 6.22, 42.44], [1.65, 4.2, 42.43], [1.65, 0.26, 42.43], [0.27, 2.2, 42.42], [3.05, 0.3, 40.52], [4.45, 6.17, 40.51], [4.46, 2.22, 40.51], [3.08, 4.16, 40.5], [0.27, 2.26, 38.6], [1.62, 0.25, 38.59], [1.68, 4.18, 38.59], [0.3, 6.12, 38.58], [3.07, 4.22, 36.68], [4.43, 2.21, 36.67], [4.48, 6.15, 36.67], [3.05, 0.2, 36.66], [0.29, 6.18, 34.76], [1.65, 4.17, 34.75], [1.65, 0.23, 34.75], [0.27, 2.16, 34.74], [3.05, 0.26, 32.84], [4.45, 6.13, 32.83], [4.45, 2.19, 32.83], [3.08, 4.13, 32.82], [0.27, 2.23, 30.92], [1.62, 0.23, 30.91], [1.67, 4.16, 30.91], [0.3, 6.11, 30.89], [3.07, 4.19, 29.0], [4.43, 2.2, 28.99], [4.45, 6.13, 29.02], [3.05, 0.21, 28.98], [0.29, 6.15, 27.13], [1.68, 4.18, 27.06], [1.65, 0.22, 27.1], [0.29, 2.19, 27.08], [2.27, 0.32, 49.4], [5.31, 6.13, 49.42], [5.24, 2.28, 49.39], [2.25, 4.21, 49.38]], "relaxed_positions_A": [[4.06, 2.03, 6.75], [4.91, 6.39, 6.58], [0.68, 3.94, 7.23], [2.9, 3.82, 7.7], [3.66, 0.0, 7.47], [0.04, 2.31, 7.89], [0.36, 5.73, 7.9], [0.05, 0.49, 8.24], [2.01, 5.81, 8.83], [4.42, 2.89, 9.23], [1.8, 2.57, 9.11], [4.82, 5.99, 9.44], [3.38, 0.29, 10.12], [5.58, 0.07, 10.56], [5.56, 4.09, 10.7], [3.05, 6.15, 10.46], [3.07, 2.18, 10.52], [3.35, 4.31, 11.02], [4.87, 2.12, 11.71], [1.76, 6.57, 11.82], [4.55, 6.59, 12.05], [2.11, 2.11, 12.2], [0.61, 4.24, 12.94], [2.86, 3.97, 13.32], [2.83, 0.03, 13.32], [0.33, 2.19, 13.32], [0.36, 6.13, 13.32], [0.58, 0.3, 13.7], [2.14, 6.05, 14.44], [4.52, 2.65, 14.59], [1.73, 2.65, 14.83], [4.93, 6.05, 14.98], [3.37, 0.3, 15.72], [0.04, 0.03, 16.1], [0.07, 3.97, 16.1], [3.15, 6.13, 16.1], [3.13, 2.19, 16.1], [3.4, 4.24, 16.48], [4.9, 2.11, 17.22], [1.76, 6.59, 17.37], [4.55, 6.59, 17.61], [2.11, 2.11, 17.75], [0.61, 4.24, 18.5], [2.86, 3.97, 18.88], [2.83, 0.03, 18.88], [0.33, 2.19, 18.88], [0.36, 6.13, 18.88], [0.58, 0.3, 19.26], [2.14, 6.05, 20.0], [4.5, 2.61, 20.09], [1.73, 2.6, 20.43], [4.8, 6.05, 20.34], [3.4, 0.28, 21.43], [0.01, 0.11, 21.6], [0.04, 4.09, 21.53], [3.21, 6.1, 21.69], [3.13, 2.25, 21.71], [3.41, 4.21, 21.9], [5.02, 2.15, 22.59], [2.37, 6.16, 23.56], [4.92, 6.27, 22.8], [2.41, 2.19, 23.6], [0.8, 4.16, 24.0], [3.05, 4.18, 24.57], [3.03, 0.2, 24.67], [0.48, 2.18, 24.15], [0.49, 6.14, 24.21], [0.8, 0.25, 24.11], [4.93, 2.2, 25.7], [4.92, 6.16, 25.74], [3.1, 0.31, 48.18], [4.44, 6.17, 48.17], [4.42, 2.27, 48.15], [3.07, 4.2, 48.15], [0.28, 2.27, 46.3], [1.63, 0.27, 46.3], [1.66, 4.22, 46.27], [0.3, 6.17, 46.26], [3.08, 4.25, 44.38], [4.43, 2.24, 44.37], [4.47, 6.19, 44.36], [3.05, 0.25, 44.36], [0.29, 6.22, 42.46], [1.65, 4.21, 42.45], [1.65, 0.27, 42.45], [0.27, 2.21, 42.44], [3.04, 0.3, 40.54], [4.45, 6.17, 40.53], [4.45, 2.23, 40.53], [3.07, 4.17, 40.52], [0.27, 2.26, 38.62], [1.62, 0.25, 38.61], [1.67, 4.19, 38.61], [0.3, 6.13, 38.6], [3.07, 4.22, 36.7], [4.42, 2.21, 36.69], [4.48, 6.15, 36.69], [3.05, 0.21, 36.68], [0.29, 6.18, 34.78], [1.65, 4.17, 34.77], [1.65, 0.23, 34.77], [0.27, 2.17, 34.76], [3.04, 0.27, 32.86], [4.45, 6.13, 32.85], [4.45, 2.19, 32.85], [3.07, 4.13, 32.84], [0.26, 2.23, 30.94], [1.62, 0.23, 30.93], [1.67, 4.16, 30.92], [0.3, 6.12, 30.92], [3.06, 4.19, 29.01], [4.42, 2.2, 29.01], [4.45, 6.13, 29.03], [3.04, 0.21, 28.99], [0.25, 6.16, 27.13], [1.65, 4.18, 27.07], [1.62, 0.21, 27.11], [0.26, 2.19, 27.09], [2.27, 0.32, 49.42], [5.31, 6.14, 49.44], [5.23, 2.28, 49.41], [2.25, 4.21, 49.4]], "largest_force_eV_per_A": 0.055}, "notes_on_the_results": {"warnings": ["BiFeO₃'s bare levels, and so the dipole, are those of its partly filled plane, and may be far from a real surface's. So may the line-up, where the crystals hardly bond.", "Alone, the slab of Si₃Ge has states deep in its gap, as a face that isn't fully reconstructed does. Its bare levels, the dipole and the work may therefore be far from a real surface's, and so may the line-up where the crystals hardly bond."]}, "run_times": ["structure search with the learned potential PET-MAD and D3 (122 atoms): 560 s on 16 vCPUs (AMD EPYC).", "r²SCAN+rVV10 potentials and edges of a bulk crystal in our DFT code, 2 runs (4 to 10 atoms): 4 to 40 s each on 16 vCPUs (AMD EPYC).", "HSE06 band edges of a bulk crystal in our DFT code, 2 runs (4 to 10 atoms): 7 to 28 s each on 16 vCPUs (AMD EPYC).", "r²SCAN+rVV10 relaxation of a slab in our DFT code, 7 runs (52 to 122 atoms): 283 to 852 s each on 16 vCPUs (AMD EPYC, Intel Xeon).", "r²SCAN+rVV10 single point of a slab in our DFT code, 7 runs (52 to 122 atoms): 21 to 930 s each on 16 vCPUs (AMD EPYC, Intel Xeon)."]}